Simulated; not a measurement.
{"formula": "La3Pt2AuIn3", "space_group": "P-62m", "property": "orbital make-up of the electronic states", "method": {"name": "r²SCAN, with Löwdin's projections of the states", "program": "our DFT code", "known_error": "In our tests on 61 crystals, our DFT code and VASP agreed within 0.05 eV on a centre and 1 point on a share nine times in ten, but another choice of orbitals often changes a share by 10 to 60% of itself, and typically moves a centre by 0.1 eV, or by 0.3 for an early metal's d and 0.7 for a metal's p."}, "notes": ["Our DFT code projects the states on free atoms' orbitals, made orthogonal by Löwdin's method, and our own script averages over energy, so counts and shares are approximate.", "A shell's centre is the mean energy of the middle 80% of its filled states, over all its element's atoms, and its marks are the means around their 10% and 90% points. Its count includes its share of the bonds, so a formally empty shell has one too.", "Energies are from the Fermi level, and states are counted down to −12 eV, or −17 for La 5d, In 5s and In 5p. A shell may have gaps between its marks, so its centre is a mean and needn't be a level. Weight in a distant band can pull a mark far out, and the centre too.", "Densities of states are of both spins, and are converged to about 5%, except beside narrow peaks and in dips. Those at the Fermi level are averaged over about 0.1 eV, so beside a steep edge they take in its tail.", "The rest of the states lies in shells that aren't named, such as most elements' outer s, or in no orbital, as between the atoms. Most metals' empty p shells aren't projected on, so their neighbours' counts and shares take in part of that weight.", "The d shell of La is wide enough to take in part of the neighbours' states, so its weight in the filled states and at the Fermi level can be too high.", "The f shell of La is empty in the free atom, so its count is mixed in from other states, and its weight in the filled states and at the Fermi level depends much on the projection.", "These states are calculated without spin–orbit coupling, which would split Au 5d, In 5p and Pt 5d."], "values": {"filled_shells": {"La 5d": {"electrons_per_atom": 2.1, "centre_eV": -2.47, "lower_mark_eV": -5.6, "upper_mark_eV": -0.2}, "La 4f": {"electrons_per_atom": 0.2, "centre_eV": -1.81, "lower_mark_eV": -4.0, "upper_mark_eV": -0.2}, "Pt 5d": {"electrons_per_atom": 8.9, "centre_eV": -3.21, "lower_mark_eV": -3.9, "upper_mark_eV": -2.3}, "Au 5d": {"electrons_per_atom": 9.5, "centre_eV": -5.04, "lower_mark_eV": -6.1, "upper_mark_eV": -4.1}, "In 5s": {"electrons_per_atom": 1.2, "centre_eV": -5.51, "lower_mark_eV": -7.7, "upper_mark_eV": -1.8}, "In 5p": {"electrons_per_atom": 2.1, "centre_eV": -2.34, "lower_mark_eV": -5.7, "upper_mark_eV": -0.2}}, "states_at_the_fermi_level_per_eV_per_atom": 0.52, "mean_states_per_eV_per_atom_in_ranges_from_the_fermi_level": {"−1.5 to 0 eV": 0.55, "−0.3 to 0 eV": 0.79, "0 to 0.3 eV": 0.38, "0 to 1.5 eV": 0.52}, "shares_at_the_fermi_level_percent": {"La 5d": 38, "In 5p": 38, "Pt 5d": 6, "La 4f": 5, "In 5s": 2, "Au 5d": 2, "the rest": 9}, "states_at_the_fermi_level_per_eV_per_atom_of_its_element": {"La 5d": 0.59, "La 4f": 0.085, "Pt 5d": 0.15, "Au 5d": 0.075, "In 5s": 0.029, "In 5p": 0.58}}, "structure": {"cell": {"a": 7.845, "c": 4.129}, "sites": [["La", "3f", 0.4169, 0, 0], ["Pt", "2d", "1/3", "2/3", 0.5], ["Au", "1a", 0, 0, 0], ["In", "3g", 0.7458, 0, 0.5]], "relaxed_in": "r²SCAN", "starting_structure": "a guess, made by putting other elements into another crystal's structure, and relaxing or resizing it with learned potentials"}, "ground_state": {"method": "r²SCAN", "program": "our DFT code", "energy_above_hull_meV_per_atom": 0, "magnetic_order": "none"}, "notes_on_the_results": {"notes": ["Within 1.5 eV of the Fermi level the density of states, per eV and atom and averaged over about 0.1 eV, is highest (0.98) at +1.10 eV. Within 1.5 eV of the Fermi level it is lowest (0.25) at the lower end of that range."]}, "run_times": {"this_property": ["Our DFT code, r²SCAN single point with density of states (9 atoms, 324 k-points, 1,600-point k-mesh for the density of states): 31 s on 16 vCPUs (AMD EPYC)."]}}